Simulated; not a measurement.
{"reaction": "PtCl2(CO)2 + AlI3 → PtClI(CO)2 + AlClI2", "what": "Exchange of ligands in the gas: Cl on Pt changes places with I on the Al of AlI3.", "about": "One reaction of two uncharged molecules in the gas. The first is a precursor for atomic layer or chemical vapour deposition, a fragment of one or the product of its earlier exchanges, and the other a co-reactant, etchant, by-product or radical that it may meet. Such reactions run where doses overlap, and are only analogues of those on a surface. The reaction was listed by rule, so the same pair may react faster in another way, and its molecules may never have been made. Each is taken as a monomer, though some, such as BH3 and many of Al's, dimerise. Formulas show which atoms are joined, and no multiple bonds.", "method": {"program": "PySCF 2.15.1, in Gaussian basis sets with density fitting. Elements beyond Kr have scalar-relativistic core potentials, and lighter ones no relativity.", "search": "The learned potential OrbMol-v2 searched each molecule's shapes, conformers and spins. It sought the path from random guesses with the bonds half made, and by drawing the free molecules together, and followed each saddle down on both sides. Isomers of one complex are taken to interconvert freely.", "structures": "The lowest few forms of each molecule and the lowest path's saddles were relaxed in ωB97X-D3(BJ), in def2-TZVP with def2-SVP on C and H. So were that path's intermediates, and the reactants' complex and the deepest one where the potential binds them by over 34 kJ/mol, in one whole spin. That functional also gave the harmonic vibrations (by finite differences), the dipoles, the Mayer bond orders and the Hirshfeld charges, whose free atoms are spherical, spin-restricted Hartree–Fock ones.", "energies": "Single points on those structures in def2-TZVPD, with no counterpoise correction. ωB97M-V is the main method, and each molecule has the spin that is lowest in it. Open shells are unrestricted, and so is a singlet saddle, pair's complex or molecule with a partly filled d shell, where ωB97X-D3(BJ) finds that lower. Those states were tested for stability only in that functional, from which the others start. The d⁰ molecules of Cr, Ru and Os were tested too, unless a doubt says otherwise, but are taken as open shells only where all four functionals prefer that by 8 kJ/mol or more, since exact exchange favours it. Other singlet molecules are restricted and untested. r²SCAN has no exact exchange, and usually puts barriers too low. Spin–orbit coupling is left out, but for the levels of free O, OH and halogen atoms, which are from separate first-order PBE0 runs in our DFT code.", "CCSD(T)": "On restricted Hartree–Fock orbitals with a frozen core, in def2-TZVPP, plus MP2's change on going to def2-QZVPP. It isn't extrapolated to a complete basis. Transition metals' outer s and p shells, and the d shells of Ga to Br and In to I, are correlated in these valence bases with no counterpoise correction, which overbinds their saddles and complexes (by up to 26 kJ/mol, or 39%, in a few tests in MP2).", "thermal_terms": "Ideal gases at 1 bar, of rigid rotors with unscaled harmonic vibrations, each in one conformer. The entropy of modes under about 100 cm⁻¹ is damped by Grimme's formula. All the methods share these terms.", "rates": "Transition-state theory from the free reactants over each saddle, with Eckart's tunnelling. That is in series with their meeting, as hard spheres 5 Å across, and with the products' parting, by detailed balance with such a meeting (or for a single product, with its falling apart at kT/h). They're forward rates, in the limit of high pressure, with any complex in a steady state. An error of 10 kJ/mol changes one eightfold at 300 °C. The shared entropies' error can be tenfold too, and isn't in the spread."}, "known_errors": ["Against measurements on small molecules, ωB97M-V missed three of our five marks. Its reaction enthalpies are off by 7 kJ/mol on average (8%) in 27 cases with no transition metal, which passed, and by 20 (24%) in 14 with one, which missed. Its 16 rates of abstraction are off threefold on average, which passed. Its 12 other rates are off twentyfold, and their changes between like cases by 106%, which missed. The worst are its only two of transition metals: Ti(NMe2)4 with NH3 is ten million times too slow, for no known reason, and Fe(CO)4 with H2, which changes spin, 20,000 times too fast. Its 20 activation energies are off by 7 kJ/mol (42%), which missed. In that order CCSD(T), which lacks that Ti case, is off by 6%, 16%, elevenfold, eightfold and 21%. Four more cases have no calculated rate. Nearly all the rates are of silanes and germanes, and none is of Mo, W, Ru, Rh or Ir, nor of an exchange between centres, a silylation, an addition to an oxo or a transfer of O.", "In 47 random cases with a rate, most of them small, a separate search from other random starts gave one over ten times higher in 1 (2%), by 300,000 times, and over ten times lower in 2.", "DFT refines only the potential's lowest saddle for a stage, unless that fails. "], "molecules": {"PtCl2(CO)2": {"spin": "singlet", "reacting_bonds": ["Pt–Cl 2.28 Å, order 0.81"], "charges_e": ["Pt +0.33"], "dipole_D": 5.68, "symmetry_number": 2}, "AlI3": {"spin": "singlet", "reacting_bonds": ["Al–I 2.43 Å, order 1.29"], "charges_e": ["Al +0.35"], "dipole_D": 0.01, "symmetry_number": 6}, "PtClI(CO)2": {"spin": "singlet", "reacting_bonds": ["Pt–I 2.57 Å, order 0.82"], "charges_e": ["Pt +0.28"], "dipole_D": 4.95, "symmetry_number": 1}, "AlClI2": {"spin": "singlet", "reacting_bonds": ["Al–Cl 2.07 Å, order 1.26"], "charges_e": ["Al +0.41"], "dipole_D": 0.55, "symmetry_number": 2}}, "reaction_enthalpy_at_298_K_kJ_mol": {"ωB97M-V": -49.0, "PW6B95-D3(BJ)": -47.5, "PBE0-D3(BJ)": -45.2, "r²SCAN-D4": -45.1, "CCSD(T)": -51.1, "range": "6.0 kJ/mol, 13% of their mean size", "signs": "agree"}, "of_which_zero_point_kJ_mol": -0.5, "reaction_entropy_at_298_K_J_mol_K": 15.6, "ωB97M-V_reaction_free_energy_at_1_bar_kJ_mol": {"100 °C": -54.9, "200 °C": -56.5, "300 °C": -58.1, "400 °C": -59.8}, "paths": [{"whole_spin": "singlet", "tries": 64, "path": "The lowest found. A lower one may exist.", "stages": [{"saddle_between": "the reactants' complex and the products' complex, by descents in DFT", "imaginary_mode_cm-1": "69i", "enthalpy_over_the_free_reactants_at_298_K_kJ_mol": {"ωB97M-V": -68.9, "PW6B95-D3(BJ)": -69.8, "PBE0-D3(BJ)": -70.5, "r²SCAN-D4": -59.2, "range": "11.3 kJ/mol, 17% of their mean size", "signs": "agree"}, "of_which_zero_point_kJ_mol": 1.5, "entropy_at_298_K_J_mol_K": -187.5, "parting": ["Pt–Cl 2.49 Å, order 0.41", "Al–I 2.55 Å, order 0.82"], "forming": ["Pt–I 2.87 Å, order 0.36", "Al–Cl 2.23 Å, order 0.76"], "charge_on_the_first_reactants_atoms_e": 0.23, "structure_Å": "Pt 0.00 0.00 0.00; C -0.87 -1.57 -0.70; O -1.34 -2.49 -1.14; C 1.45 -0.05 -1.21; O 2.31 -0.05 -1.93; Cl 1.09 1.82 0.85; Cl -0.92 -0.48 2.27; Al -2.99 0.19 1.79; I -4.25 -1.84 1.16; I -3.88 1.58 3.59; I -2.43 1.50 -0.32"}], "lowest_complexes_found": [{"what": "the products' complex", "enthalpy_over_the_free_reactants_at_298_K_kJ_mol": {"ωB97M-V": -149.1, "PW6B95-D3(BJ)": -146.6, "PBE0-D3(BJ)": -137.7, "r²SCAN-D4": -121.2, "range": "27.9 kJ/mol, 20% of their mean size", "signs": "agree"}, "entropy_at_298_K_J_mol_K": -168.8, "parting": ["Pt–Cl 5.30 Å, order 0.00", "Al–I 5.58 Å, order 0.00"], "forming": ["Pt–I 2.56 Å, order 0.86", "Al–Cl 2.09 Å, order 1.22"], "other_bonds_between_the_two": ["Cl–Al 2.29 Å, order 0.69"], "charge_on_the_first_reactants_atoms_e": 0.23}, {"what": "the reactants' complex", "enthalpy_over_the_free_reactants_at_298_K_kJ_mol": {"ωB97M-V": -80.9, "PW6B95-D3(BJ)": -79.3, "PBE0-D3(BJ)": -79.0, "r²SCAN-D4": -66.5, "range": "14.4 kJ/mol, 19% of their mean size", "signs": "agree"}, "entropy_at_298_K_J_mol_K": -171.9, "parting": ["Pt–Cl 2.36 Å, order 0.54", "Al–I 2.50 Å, order 0.99"], "forming": ["Pt–I 3.20 Å, order 0.22", "Al–Cl 2.30 Å, order 0.66"], "charge_on_the_first_reactants_atoms_e": 0.31}]}], "rates": {"°C": [100, 200, 300, 400], "log10_rate_constant_cm3_per_molecule_and_s": {"ωB97M-V": [-9.8, -9.8, -10.2, -10.9], "PW6B95-D3(BJ)": [-9.8, -9.8, -10.1, -10.8], "PBE0-D3(BJ)": [-9.8, -9.8, -10.1, -10.8], "r²SCAN-D4": [-9.8, -10.1, -10.9, -11.6], "range": [0.0, 0.3, 0.8, 0.8]}, "ωB97M-V_log10_chance_per_collision": [0.0, 0.0, -0.5, -1.2], "ωB97M-V_limited_at_300_°C_by": "a saddle", "ωB97M-V_tunnelling_factor_at_the_highest_saddle": [1.0, 1.0, 1.0, 1.0]}, "doubts": ["Some of these results are doubtful; see the notes after them."], "notes_on_the_results": {"doubts": ["Its highest saddle lies below the free reactants in electronic energy, where transition-state theory overstates the rate. No barrier was sought on the way into the complex before it."]}, "run_times": ["search over shapes, conformers and spins, with the learned potential OrbMol-v2, 4 runs (4 to 7 atoms): 13 to 26 s each on 4 vCPUs (AMD EPYC, Intel Xeon).", "ωB97X-D3(BJ) relaxations and vibrations, and single points in four functionals, in PySCF, 2 runs (7 atoms): 2,332 to 2,430 s each on 16 vCPUs (AMD EPYC, Intel Xeon).", "ωB97X-D3(BJ) relaxations and vibrations, and single points in four functionals, in PySCF, 2 runs (4 atoms): 91 to 127 s each on 8 vCPUs (AMD EPYC).", "search for a reaction's path, with the learned potential OrbMol-v2 (11 atoms): 212 s on 16 vCPUs (AMD EPYC).", "ωB97X-D3(BJ) saddle search and vibrations, and single points in four functionals, in PySCF (11 atoms): 6,792 s on 16 vCPUs (AMD EPYC).", "ωB97X-D3(BJ) relaxation of a complex, its vibrations, and single points in four functionals, in PySCF, 2 runs (11 atoms): 2,765 to 3,187 s each on 16 vCPUs (AMD EPYC).", "CCSD(T) in a triple-zeta basis, and MP2 in that and a quadruple-zeta one, in PySCF, 2 runs (7 atoms): 822 to 1,222 s each on 16 vCPUs (AMD EPYC).", "CCSD(T) in a triple-zeta basis, and MP2 in that and a quadruple-zeta one, in PySCF, 2 runs (4 atoms): 207 to 289 s each on 8 vCPUs (AMD EPYC)."]}